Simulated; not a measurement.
{"formula": "TiNb10", "space_group": "C2/m", "property": "Bader charges", "method": {"name": "r²SCAN, with Bader's analysis of the density", "program": "our DFT code", "known_error": "In our tests on over 100 crystals, our DFT code's and VASP's mean charges of an element differed by 0.01 e in the median, and by about 0.3 e at most, in perchlorates, where our DFT code's match a calculation with all the electrons."}, "notes": ["Sites are numbered by element in the order of the structure's list, and are given only where an element's atoms differ by 0.05 e or more.", "A Bader charge is not an oxidation state: in a salt it's usually smaller, and in an alloy it also counts how the atoms share the space.", "Our own script averages the atoms' charges, and gives any maximum of the density on a bond between two like atoms of a non-metal or metalloid to those atoms.", "Electrons between the atoms, as in an electride, count as an atom's unless the density has a maximum there."], "values": {"mean_charges_e": {"Ti": 0.94, "Nb": -0.09}, "charges_of_unlike_sites_e": {"Nb1": -0.08, "Nb2": -0.08, "Nb3": -0.05, "Nb4": -0.14, "Nb5": -0.12}, "mean_basin_volumes_Å3": {"Ti": 12.0, "Nb": 18.5}}, "structure": {"cell": {"a": 13.696, "b": 4.682, "c": 7.126, "beta": 120.28}, "sites": [["Ti", "2a", 0, 0, 0], ["Nb", "4i", 0.093, 0, 0.4591], ["Nb", "4i", 0.1812, 0, 0.9088], ["Nb", "4i", 0.2703, 0, 0.3574], ["Nb", "4i", 0.3628, 0, 0.8165], ["Nb", "4i", 0.4565, 0, 0.2695]], "relaxed_in": "r²SCAN", "starting_structure": "a guess, made by putting other elements into another crystal's structure, and relaxing or resizing it with learned potentials"}, "ground_state": {"method": "r²SCAN", "program": "our DFT code", "energy_above_hull_meV_per_atom": 12, "magnetic_order": "none"}, "run_times": {"this_property": ["Our DFT code, r²SCAN single point with Bader charges (11 atoms, 525 k-points): 18 s on 16 vCPUs (AMD EPYC)."]}}